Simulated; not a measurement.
{"formula": "FrRb2PdF5", "space_group": "P4/mbm", "property": "Bader charges", "method": {"name": "r²SCAN, with Bader's analysis of the density", "program": "our DFT code", "known_error": "In our tests on over 100 crystals, our DFT code's and VASP's mean charges of an element differed by 0.01 e in the median, and by about 0.3 e at most, in perchlorates, where our DFT code's match a calculation with all the electrons."}, "notes": ["Sites are numbered by element in the order of the structure's list, and are given only where an element's atoms differ by 0.05 e or more.", "A Bader charge is not an oxidation state: in a salt it's usually smaller, and in an alloy it also counts how the atoms share the space.", "Our own script averages the atoms' charges, and gives any maximum of the density on a bond between two like atoms of a non-metal or metalloid to those atoms.", "The values leave out spin–orbit coupling.", "The remaining notes are on the crystal's structure and ground state.", "Nearly all the compounds of Fr from which the hull is built are copies of like elements' compounds, so a missing competing phase is likelier than usual.", "In our tests on compounds of Rh, Ir, Pd, Pt or Au with oxygen or a halogen, the gap in r²SCAN was typically 30 to 50% narrower than HSE06's, which may itself be too wide.", "With spin–orbit coupling a gap in r²SCAN is usually too narrow, so it needn't be nearer the real one than the gap without."], "structure": {"cell": {"a": 7.619, "c": 6.402}, "sites": [["Fr", "2a", 0, 0, 0], ["Rb", "4h", 0.176, 0.676, 0.5], ["Pd", "2d", 0, 0.5, 0], ["F", "2b", 0, 0, 0.5], ["F", "8k", 0.3717, 0.8717, 0.2181]], "relaxed_in": "r²SCAN", "starting_structure": "a guess, made by putting other elements into another crystal's structure, with its cell estimated from like compounds, by learned potentials and a fit to DFT's volumes"}, "values": {"mean_charges_e": {"Fr": 0.92, "Rb": 0.9, "Pd": 1.03, "F": -0.75}, "charges_of_unlike_sites_e": {"F1": -0.89, "F2": -0.72}, "mean_basin_volumes_Å3": {"Fr": 38.8, "Rb": 24.3, "Pd": 20.0, "F": 15.7}}, "ground_state": {"method": "r²SCAN", "program": "our DFT code", "energy_above_hull_meV_per_atom": 0, "magnetic_order": "none"}, "run_times": {"this_property": ["Our DFT code, r²SCAN single point with Bader charges (18 atoms, 96 k-points): 32 s on 4 vCPUs (Intel Xeon)."]}}